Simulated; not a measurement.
{"step": "AlH(CH3)2Cl* + Rh(CO)2* → Al(CH3)2Cl* + RhH(CO)2*", "face": "RhAl(110)", "method": "r²SCAN+rVV10 single points in two plane-wave PAW programs, our DFT code and VASP 6.6.1 (at 600 eV, mostly on its GW or hard potentials, with real-space projectors and from a rough start in RPBE), on a saddle and the minima on its two sides, as rev-vdW-DF2 made them from a learned potential's path. They share the slab of 64 atoms, the k-mesh and the smearing. Both values are without spin, so that they can be compared. rev-vdW-DF2 found no moment at the saddle, though r²SCAN may have a lower, magnetic state. The minima needn't be the lowest states of the reactants and products, and a star marks what is adsorbed. This tests the programs, and says nothing of the functional's own error.", "bonded": {"before": "Al to 2 Al and 2 Rh; C to 1 Rh (×2); Cl to 1 Al; H to 1 Rh; Rh to 2 Al and 2 Rh", "top": "Al to 2 Al and 2 Rh; C to 1 Rh (×2); Cl to 1 Al; H to 1 Al; Rh to 2 Al and 1 Rh", "after": "Al to 2 Al and 2 Rh; C to 1 Rh (×2); Cl to 1 Al; H to 1 Rh; Rh to 2 Al and 2 Rh"}, "top_above_the_minimum_before_it_eV": {"our DFT code": 0.599, "VASP": 0.597, "difference": "0.002 eV, 0.3% of their mean size"}, "top_above_the_minimum_after_it_eV": {"our DFT code": 0.591, "VASP": 0.587, "difference": "0.004 eV, 0.7% of their mean size"}, "run_times": ["r²SCAN+rVV10 single point on a slab in our DFT code, with a search for lower electronic states, 3 runs (80 atoms): 98 to 396 s each on 16 vCPUs (AMD EPYC, Intel Xeon)."]}